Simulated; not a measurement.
{"formula": "FrZnH3", "space_group": "P2_1/c", "property": "relaxed structure and formation energy", "method": {"name": "r²SCAN", "program": "dft", "known_error": "On compounds other than oxides and halides in our tests, it missed measured formation enthalpies by 0.06 eV per atom and volumes by 1.6% on average."}, "notes": ["The values with spin–orbit coupling rest on a further run, with no atom moved. All the others leave it out.", "The hull is built from a list of measured and predicted phases of these elements, in the same method. Most of those were relaxed by a learned potential and then loosely by DFT, which in a few left the potential's cell as it was.", "The formation energy leaves out zero-point energy, which matters with so much hydrogen.", "A label such as H1 counts that element's sites, in the structure's order.", "The formation energy is relative to bcc Fr (a calculated form, as the solid has never been made), hcp Zn and H₂ molecules.", "Our list of phases has no other structure of this formula, so none was compared.", "Nearly all the compounds of Fr from which the hull is built are copies of like elements' compounds, so a missing competing phase is likelier than usual.", "Francium has no stable isotope, so this crystal is radioactive.", "The gap in r²SCAN is typically 20 to 30% too narrow, by our tests."], "structure": {"cell": {"a": 6.864, "b": 5.613, "c": 12.222, "beta": 116.35}, "sites": [["Fr", "4e", 0.2223, 0.2463, 0.1803], ["Zn", "4e", 0.3741, 0.6761, 0.969], ["H", "4e", 0.2819, 0.7349, 0.5612], ["H", "4e", 0.2828, 0.7309, 0.3314], ["H", "4e", 0.3473, 0.1409, 0.4614]], "relaxed_in": "r²SCAN", "before_relaxation": {"source": "a guess, made by putting other elements into another crystal's structure, with its cell estimated from like compounds, by learned potentials and a fit to DFT's volumes", "space_group": "P2_1/c", "cell": {"a": 6.857, "b": 5.548, "c": 12.058, "beta": 115.66}, "sites": [["Fr", "4e", 0.218, 0.244, 0.1791], ["Zn", "4e", 0.3709, 0.6731, 0.9689], ["H", "4e", 0.2727, 0.7415, 0.5623], ["H", "4e", 0.2766, 0.7342, 0.3283], ["H", "4e", 0.3498, 0.1491, 0.462]]}}, "values": {"formation_energy_eV_per_atom": -0.215, "energy_above_hull_meV_per_atom": 0, "band_gap_eV": 4.04, "gap_is_direct": true, "least_direct_gap_eV": 4.04, "density_g_per_cm3": 4.59, "volume_Å3_per_atom": 21.1, "magnetic_order": "none", "formation_energy_with_spin_orbit_eV_per_atom": -0.216, "band_gap_with_spin_orbit_eV": 4.04, "least_direct_gap_with_spin_orbit_eV": 4.04, "dimensions_of_bonding": 3, "is_polar": false, "nearest_neighbours_Å": {"Zn–H": 1.6, "Fr–H": 3.18}, "neighbours": {"Fr": "10 H at 3.18 to 3.47 Å", "Zn": "4 H (2 at 1.60, 1 at 1.72 and 1 at 1.79 Å) and 1 Zn at 2.51 Å [ZnH₄, with angles of 89 to 123°]", "H1": "1 Zn at 1.60 Å and 4 Fr at 3.18 to 3.47 Å", "H2": "1 Zn at 1.60 Å and 4 Fr at 3.21 to 3.46 Å", "H3": "2 Zn at 1.72 and 1.79 Å (91° apart) and 2 Fr at 3.21 Å"}, "shortest_distances_of_other_pairs_Å": {"Fr–Zn": 3.69}, "lowest_mixture_of_other_formulas": [{"formula": "Fr2ZnH4", "space_group": "Pnma", "share_of_atoms": 0.7, "formation_energy_eV_per_atom": -0.298, "structure_is_by_analogy": true}, {"formula": "H2", "share_of_atoms": 0.2}, {"formula": "Zn", "share_of_atoms": 0.1}], "energy_above_that_mixture_meV_per_atom": -7}, "notes_on_the_results": {"notes": ["DFT reaches this structure both by itself and after a learned potential has taken the relaxation's first steps. No distortion of lower symmetry was looked for, except any that an order of spins or orbitals brings, so the crystal may be unstable against one.", "Through its 4 H, Zn shares an edge with 1 Zn. That count leaves out Fr.", "The relaxed crystal is itself among the listed phases, one built by analogy with a form of CsZnH₃.", "No moments survive from a start with parallel spins.", "The band gap is direct, at the zone-boundary point k = (0.5, 0, 0). Here k is in the reciprocal axes of the conventional cell."]}, "run_times": {"relaxation_and_ground_state": ["The learned potential PET-MAD, first guess at the structure, which DFT may not use (20 atoms): 10 s on 4 vCPUs (AMD EPYC).", "r²SCAN single point, 3 runs (20 atoms): from 22 s (18 k-points) to 81 s (24 k-points, spin-polarised) on 4 vCPUs (Intel Xeon), summing to 3.0 min.", "r²SCAN single point (20 atoms, 96 k-points): 18 s on 16 vCPUs (Intel Xeon).", "r²SCAN relaxation, 2 runs (20 atoms): 17 s (18 k-points, 3 steps) and 63 s (24 k-points, 8 steps) on 16 vCPUs (Intel Xeon).", "r²SCAN single point with band energies, 2 runs (20 atoms, 24 k-points): 12 s (bands at 77 k-points) and 19 s (bands at 24 k-points) on 16 vCPUs.", "r²SCAN+SOC single point with band energies (20 atoms, 18 k-points, bands at 12 k-points): 59 s on 16 vCPUs (Intel Xeon).", "Together these used 63 vCPU-minutes."]}}